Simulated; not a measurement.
{"material": "Pm-3m PdCu₃(100) on I-42m Cu₂ZnGeSe₄(001)", "family": "metals on semiconductors and insulators", "design": {"substrate": "Cu2ZnGeSe4", "film": "PdCu3", "fit": 1}, "method": "One abrupt interface between two stoichiometric slabs in vacuum, at 0 K, with the film strained to the substrate. Indices are on the axes of each space group's standard setting. Each crystal was relaxed beforehand in r²SCAN+rVV10 in VASP. The learned potential PET-MAD ranked its faces and endings, and with D3 chose the arrangement, and but for magnetic metals and some other magnets set the film's thinning and inner displacements and each slab's far face, which DFT holds as they are. r²SCAN+rVV10 in our DFT code (PAW, 480 eV, dipole correction) relaxed up to 6 Å on each side of the interface, and the same atoms of each slab alone, for up to three pairs of endings. The values are those of the pair with the highest work of separation less the cost of its two cuts, which is the potential's less what the bare slabs gain in DFT. Band edges are those of the unstrained bulk crystals in HSE06, plus any spin–orbit shift from r²SCAN in VASP, lined up by the atoms' potentials in each slab's middle, and followed to the interface along any field there.", "check_against_measurements": {"summary": "The barriers were compared with published measurements on 249 pairs, whatever face was measured and with a pair's two barriers related by its measured gap, and were 0.45 eV off for electrons and 0.53 for holes (root mean square), with the largest misses on wide gaps. Their differences between two substrates under one metal beat predicting none, though for electrons only narrowly without the gaps of over 5 eV, but those between two metals on one substrate didn't: they were 0.44 eV off against 0.38, though 70% of those measured at 0.2 eV or more had the right sign. The works were compared with those of 62 pairs, mostly from liquid drops on ceramics or glass and then raised by 28% (the median by which the solid metals' calculated surface energies exceed their liquids' measured surface tensions), and were 0.76 J/m² too high on average, most of all on nitrides, SiC and diamond, and their differences were worse than predicting none (1.04 against 0.54 J/m²). The dipole is unchecked. Where two metals' barriers were calculated to differ by 0.65 eV or more, the measured difference was typically a third of that, so a ranking of metals is the calculation's, and may not hold in real contacts. The 25 electron barriers that were calculated at 0.6 eV or less, with 1.5 eV or more for holes, were 0.5 eV too low on average. About a fifth of the library was added after this comparison: most of its magnets, ordered alloys and semimetals, every crystal of over 24 atoms, and those with Pr, Nd or a noble gas. Eleven electron barriers with those metals, seven of them Cr's, were then 0.77 eV off, or 0.43 without Cr on BN, which was 2.2 eV too low. Three more were stopped unfinished.", "properties": {"electron barrier": {"bar": "missed, with an error in a change of substrate of 0.63 eV, against a bar of 0.40 and 1.31 for predicting no change", "least_change_taken_as_resolved": "0.65 eV"}, "hole barrier": {"bar": "missed, with an error in a change of substrate of 0.80 eV, against a bar of 0.40 and 1.71 for predicting no change", "least_change_taken_as_resolved": "0.8 eV"}}, "failed": {"a barrier's change between two metals on one substrate": "an error of 0.44 eV, against a bar of 0.40 and 0.38 for predicting no change", "work of separation": "an error in a change of 1.04 J/m², against a bar of 0.45 and 0.54 for predicting no change"}}, "warnings": ["Nothing tests how far the two crystals would react in time, or whether this interface could be grown. Other faces, endings or oxygen contents can give very different values."], "caution": "Some of these results are doubtful; see the notes after them.", "substrate": {"formula": "Cu2ZnGeSe4", "space_group": "I-42m", "lattice_lengths_A": [5.562, 5.562, 11.136], "face": "(001)", "cells_in_the_ending": 1, "outer_planes_before_relaxing": "Cu, Se₂ at 1.3 Å, ZnGe at 2.8 Å (the cut goes through a plane of Cu₂, and leaves it partly filled, with Cu)", "on_the_relaxed_bare_face": "each element's outermost atom lies at a depth of 0.0 Å for Cu, 0.2 Å for Se, 1.6 Å for Zn and 1.7 Å for Ge", "hse06_gap_eV": 0.8, "r2scan_rvv10_gap_without_spin_orbit_coupling_eV": 0.11, "spin_orbit_coupling_included": true, "bare_ionisation_energy_eV": 5.19, "bare_electron_affinity_eV": 4.39}, "film": {"formula": "PdCu3", "space_group": "Pm-3m", "lattice_lengths_A": [3.665, 3.665, 3.665], "face": "(100)", "cells_in_the_ending": 1, "outer_planes_before_relaxing": "Cu₂, PdCu at 1.8 Å", "on_the_relaxed_bare_face": "each element's outermost atom lies at a depth of 0.0 Å for Cu and 1.9 Å for Pd", "note": "The lattice lengths are the unstrained crystal's, and the bare levels the strained film's.", "bare_work_function_eV": 4.78}, "fit": "5 cells of PdCu₃(100) on 2 of Cu₂ZnGeSe₄(001), with [02-1] along [110], in 61.9 Å² and 144 atoms; the film is strained by −4.0% and −4.0% in the plane and +4.7% along its normal", "values": {"electron_barrier_eV": 0.0, "hole_barrier_eV": 0.79, "work_of_separation_J_per_m2": 1.39, "shortest_distance_across_A": 2.44, "interface_dipole_eV": 0.39}, "standard_errors": {"work_of_separation_J_per_m2": 0.01, "electron_barrier_eV": 0.2, "hole_barrier_eV": 0.2, "interface_dipole_eV": 0.22, "shortest_distance_across_A": 0.06}, "definitions": {"electron_barrier_eV": "The substrate's conduction edge less the Fermi level.", "hole_barrier_eV": "The Fermi level less the substrate's valence edge.", "work_of_separation_J_per_m2": "The energy to part the interface into two relaxed slabs, with the film still strained.", "shortest_distance_across_A": "The shortest distance between an atom of the substrate and one of the film.", "interface_dipole_eV": "How far joining raises the film's levels against the substrate's, from where a common vacuum level puts them.", "standard_errors": "Rough allowances for tied endings, a field in a slab, charge in r²SCAN's bands or a semimetal's gap on the k-mesh. They aren't statistical, and leave out the method's own error."}, "search": ["the learned potential PET-MAD, with D3's dispersion, relaxed 32 placings of 2 pairs of endings, and has a work of separation of 1.59 J/m² for this one", "Cu₂ZnGeSe₄ ends, before relaxing and in one cell of its face, in Cu, Se₂ at 1.3 Å, ZnGe at 2.8 Å (the cut goes through a plane of Cu₂, and leaves it partly filled, with Cu)", "PdCu₃ ends, before relaxing and in one cell of its face, in Cu₂, PdCu at 1.8 Å"], "other_endings": ["in the same DFT with PdCu₃ ending in PdCu, Cu₂ at 1.8 Å, which ranks 0.02 J/m² behind: electron barrier 0.02 eV, hole barrier 0.77 eV, dipole +0.56 eV and work of separation 1.37 J/m², with a bare work function of 4.98 eV for PdCu₃ and Pd–Cu nearest across (its joined cell's furthest atom, of Cu, moved 0.72 Å; less sure, for charge in r²SCAN's own bands)", "another pair of endings ties with the first, in this ranking or in the potential's alone, so its values could have come first"], "bonding": "shortest distance across 2.44 Å (Cu–Cu, the film's atom first); contacts within 1.17 times their covalent radii and 0.7 Å of both atoms' shortest: Cu–Cu 12.9 per nm² at 2.44–2.51 Å, Cu–Se 12.9 per nm² at 2.52–2.94 Å", "structure": {"cell_A": [[5.562, 5.562, 0.0], [-5.562, 5.562, 0.0], [0.0, 0.0, 50.4]], "symbols": "Cu Se Se Zn Ge Se Se Cu Cu Se Se Zn Ge Se Se Cu Cu Se Se Zn Ge Se Se Cu Cu Se Se Zn Ge Se Se Cu Cu Se Se Zn Ge Se Se Cu Cu Se Se Zn Ge Se Se Cu Cu Se Se Zn Ge Se Se Cu Cu Se Se Zn Ge Se Se Cu Pd Cu Cu Cu Pd Cu Cu Cu Pd Cu Cu Cu Pd Cu Cu Cu Pd Cu Cu Cu Pd Cu Cu Cu Pd Cu Cu Cu Pd Cu Cu Cu Pd Cu Cu Cu Pd Cu Cu Cu Pd Cu Cu Cu Pd Cu Cu Cu Pd Cu Cu Cu Pd Cu Cu Cu Pd Cu Cu Cu Pd Cu Cu Cu Pd Cu Cu Cu Pd Cu Cu Cu Pd Cu Cu Cu Pd Cu Cu Cu", "substrate_atoms": 64, "positions_from_the_learned_potential_A": [[2.78, 5.58, 7.45], [1.17, 4.06, 7.64], [-1.16, 7.07, 7.64], [-2.78, 8.34, 9.05], [-0.0, 11.12, 9.11], [4.18, 4.2, 10.55], [-4.19, 6.92, 10.55], [-0.0, 8.34, 11.89], [2.78, 5.56, 11.89], [-1.42, 6.98, 13.23], [1.42, 4.14, 13.23], [5.56, 5.56, 14.67], [2.78, 2.78, 14.67], [1.42, 1.42, 16.11], [4.14, 4.14, 16.11], [2.78, 5.56, 17.46], [-0.0, 8.34, 17.46], [1.36, 4.2, 18.8], [-1.36, 6.92, 18.8], [2.78, 2.78, 20.24], [5.56, 5.56, 20.24], [4.2, 4.2, 21.68], [1.36, 1.36, 21.68], [-0.0, 8.34, 23.01], [2.77, 5.55, 23.04], [-1.39, 6.97, 24.38], [1.35, 4.16, 24.39], [5.54, 5.56, 25.84], [2.77, 2.78, 25.78], [-3.94, 6.77, 27.29], [3.99, 4.27, 27.31], [-0.02, 2.69, 27.9], [-2.79, 5.58, 7.45], [1.17, 9.62, 7.64], [-1.16, 1.51, 7.64], [2.78, 8.34, 9.05], [-0.0, 5.56, 9.11], [-1.38, 4.2, 10.55], [1.37, 6.92, 10.55], [-0.0, 2.78, 11.89], [-2.78, 5.56, 11.89], [4.14, 6.98, 13.23], [1.42, 9.71, 13.23], [-0.0, 5.56, 14.67], [2.78, 8.34, 14.67], [1.42, 6.98, 16.11], [-1.42, 4.14, 16.11], [-2.78, 5.56, 17.46], [-0.0, 2.78, 17.46], [1.36, 9.76, 18.8], [4.2, 6.92, 18.8], [2.78, 8.34, 20.24], [-0.0, 5.56, 20.24], [-1.36, 4.2, 21.68], [1.36, 6.92, 21.68], [-0.0, 2.77, 23.01], [-2.79, 5.55, 23.04], [-1.39, 1.41, 24.38], [1.37, 9.71, 24.39], [-0.01, 5.59, 25.87], [-2.76, 2.81, 25.81], [1.65, 6.77, 27.29], [-1.57, 4.33, 27.4], [0.0, 8.25, 27.91], [-1.1, 4.88, 42.95], [0.01, 2.65, 42.77], [0.57, 4.32, 41.0], [-1.65, 3.21, 41.0], [-1.1, 4.88, 39.1], [0.02, 2.65, 39.09], [0.57, 4.32, 37.21], [-1.65, 3.21, 37.21], [-1.1, 4.88, 35.29], [0.02, 2.65, 35.29], [0.57, 4.32, 33.39], [-1.65, 3.2, 33.39], [-1.12, 4.89, 31.51], [0.01, 2.65, 31.52], [0.57, 4.36, 29.65], [-1.67, 3.18, 29.63], [2.24, 3.76, 42.95], [-2.21, 7.1, 42.77], [-1.66, 8.77, 41.0], [1.68, 2.1, 41.0], [2.24, 3.76, 39.1], [-2.21, 7.1, 39.09], [-1.65, 8.77, 37.21], [1.68, 2.1, 37.21], [2.24, 3.76, 35.29], [-2.21, 7.1, 35.29], [-1.66, 8.77, 33.39], [1.69, 2.1, 33.39], [2.24, 3.78, 31.47], [-2.22, 7.11, 31.47], [-1.66, 8.79, 29.61], [1.68, 2.1, 29.59], [3.35, 7.1, 42.95], [4.46, 4.88, 42.77], [-0.54, 0.98, 41.0], [2.79, 5.43, 41.0], [3.35, 7.1, 39.1], [4.46, 4.88, 39.09], [-0.54, 0.98, 37.21], [2.8, 5.43, 37.21], [3.35, 7.1, 35.29], [4.46, 4.88, 35.29], [-0.54, 0.98, 33.39], [2.8, 5.43, 33.39], [3.34, 7.09, 31.48], [4.46, 4.88, 31.51], [-0.54, 0.96, 29.65], [2.8, 5.44, 29.5], [-4.44, 5.99, 42.95], [-3.32, 3.76, 42.77], [-2.77, 5.43, 41.0], [0.57, 9.88, 41.0], [-4.43, 5.99, 39.1], [-3.32, 3.76, 39.09], [-2.76, 5.43, 37.21], [0.57, 9.88, 37.21], [-4.43, 5.99, 35.29], [-3.32, 3.76, 35.29], [-2.77, 5.43, 33.4], [0.57, 9.88, 33.4], [-4.41, 5.99, 31.5], [-3.32, 3.76, 31.49], [-2.77, 5.42, 29.52], [0.59, 9.89, 29.66], [0.01, 8.21, 42.95], [1.13, 5.99, 42.77], [1.68, 7.66, 41.0], [-0.54, 6.55, 41.0], [0.02, 8.21, 39.1], [1.13, 5.99, 39.09], [1.68, 7.66, 37.21], [-0.54, 6.55, 37.21], [0.02, 8.21, 35.29], [1.13, 5.99, 35.29], [1.69, 7.65, 33.4], [-0.54, 6.55, 33.4], [0.01, 8.21, 31.51], [1.12, 5.98, 31.51], [1.66, 7.63, 29.61], [-0.58, 6.54, 29.64]], "relaxed_positions_A": [[2.78, 5.58, 7.45], [1.17, 4.06, 7.64], [-1.16, 7.07, 7.64], [-2.78, 8.34, 9.05], [-0.0, 11.12, 9.11], [4.18, 4.2, 10.55], [-4.19, 6.92, 10.55], [0.0, 8.34, 11.89], [2.78, 5.56, 11.89], [-1.42, 6.98, 13.23], [1.42, 4.14, 13.23], [5.56, 5.56, 14.67], [2.78, 2.78, 14.67], [1.42, 1.42, 16.11], [4.14, 4.14, 16.11], [2.78, 5.56, 17.46], [0.0, 8.34, 17.46], [1.36, 4.2, 18.8], [-1.36, 6.92, 18.8], [2.78, 2.78, 20.24], [5.56, 5.56, 20.24], [4.2, 4.2, 21.68], [1.36, 1.36, 21.68], [-0.01, 8.33, 22.99], [2.77, 5.55, 23.03], [-1.39, 6.96, 24.34], [1.36, 4.16, 24.35], [5.56, 5.54, 25.81], [2.76, 2.77, 25.76], [-3.96, 6.78, 27.3], [3.99, 4.27, 27.26], [-0.01, 2.7, 27.96], [-2.79, 5.58, 7.45], [1.17, 9.62, 7.64], [-1.16, 1.51, 7.64], [2.78, 8.34, 9.05], [-0.0, 5.56, 9.11], [-1.38, 4.2, 10.55], [1.37, 6.92, 10.55], [0.0, 2.78, 11.89], [-2.78, 5.56, 11.89], [4.14, 6.98, 13.23], [1.42, 9.71, 13.23], [0.0, 5.56, 14.67], [2.78, 8.34, 14.67], [1.42, 6.98, 16.11], [-1.42, 4.14, 16.11], [-2.78, 5.56, 17.46], [0.0, 2.78, 17.46], [1.36, 9.76, 18.8], [4.2, 6.92, 18.8], [2.78, 8.34, 20.24], [0.0, 5.56, 20.24], [-1.36, 4.2, 21.68], [1.36, 6.92, 21.68], [-0.0, 2.77, 22.99], [-2.79, 5.55, 23.03], [-1.38, 1.39, 24.33], [1.37, 9.7, 24.33], [-0.01, 5.59, 25.85], [-2.73, 2.82, 25.77], [1.65, 6.8, 27.23], [-1.55, 4.34, 27.42], [-0.0, 8.26, 27.95], [-1.1, 4.88, 43.05], [0.01, 2.66, 42.87], [0.56, 4.33, 41.1], [-1.66, 3.21, 41.1], [-1.1, 4.88, 39.2], [0.01, 2.66, 39.19], [0.57, 4.33, 37.3], [-1.66, 3.21, 37.3], [-1.1, 4.88, 35.38], [0.01, 2.66, 35.38], [0.56, 4.33, 33.46], [-1.66, 3.21, 33.46], [-1.12, 4.89, 31.55], [0.01, 2.66, 31.55], [0.58, 4.37, 29.69], [-1.67, 3.2, 29.68], [2.23, 3.77, 43.05], [-2.22, 7.11, 42.87], [-1.66, 8.78, 41.1], [1.68, 2.1, 41.1], [2.24, 3.77, 39.2], [-2.21, 7.11, 39.19], [-1.66, 8.78, 37.3], [1.68, 2.1, 37.3], [2.24, 3.77, 35.38], [-2.21, 7.11, 35.38], [-1.66, 8.77, 33.46], [1.68, 2.11, 33.46], [2.24, 3.79, 31.53], [-2.22, 7.12, 31.52], [-1.65, 8.81, 29.65], [1.69, 2.11, 29.65], [3.34, 7.11, 43.05], [4.46, 4.88, 42.87], [-0.55, 0.99, 41.1], [2.79, 5.44, 41.1], [3.35, 7.11, 39.2], [4.46, 4.88, 39.19], [-0.55, 0.99, 37.3], [2.79, 5.44, 37.3], [3.35, 7.11, 35.38], [4.46, 4.88, 35.38], [-0.54, 0.98, 33.46], [2.79, 5.44, 33.46], [3.34, 7.09, 31.53], [4.46, 4.89, 31.56], [-0.55, 0.96, 29.69], [2.8, 5.44, 29.56], [-4.44, 5.99, 43.05], [-3.33, 3.77, 42.87], [-2.77, 5.44, 41.1], [0.56, 9.89, 41.1], [-4.44, 5.99, 39.2], [-3.33, 3.77, 39.19], [-2.77, 5.44, 37.3], [0.57, 9.89, 37.3], [-4.44, 5.99, 35.38], [-3.33, 3.77, 35.38], [-2.77, 5.44, 33.47], [0.57, 9.89, 33.47], [-4.41, 5.99, 31.55], [-3.32, 3.76, 31.53], [-2.77, 5.44, 29.56], [0.59, 9.89, 29.7], [0.01, 8.22, 43.05], [1.12, 5.99, 42.87], [1.68, 7.66, 41.1], [-0.55, 6.55, 41.1], [0.01, 8.22, 39.2], [1.12, 5.99, 39.19], [1.68, 7.66, 37.3], [-0.55, 6.55, 37.3], [0.01, 8.22, 35.38], [1.12, 5.99, 35.38], [1.68, 7.66, 33.46], [-0.55, 6.55, 33.47], [0.01, 8.22, 31.56], [1.12, 5.99, 31.55], [1.66, 7.63, 29.64], [-0.58, 6.55, 29.68]], "largest_force_eV_per_A": 0.064}, "notes_on_the_results": {"known_limit": "Against measurements of liquid metals on crystals with a gap, this method's works of separation did worse than predicting no change. They are those of ideal, clean faces, and can be many times the measured ones, above all on diamond, SiC and nitrides. Our DFT code often warns that a k-mesh, which is shifted off Γ, lacks the crystal's symmetry. For 107 bulk crystals with that warning, the HSE06 gaps were within 0.1 eV of VASP's. Its effect on the slabs is untested. ", "warnings": ["Cu₂ZnGeSe₄'s bare levels, and so the dipole, are those of its partly filled plane, and may be far from a real surface's. So may the line-up, where the crystals hardly bond.", "The Fermi level has reached r²SCAN's own conduction band, whose carriers hold it back, so the barriers are less sure. The edges are read just behind the relaxed atoms."]}, "run_times": ["structure search with the learned potential PET-MAD and D3 (144 atoms): 270 s on 16 vCPUs (AMD EPYC).", "r²SCAN+rVV10 potentials and edges of a bulk crystal in our DFT code (8 atoms): 9 s on 16 vCPUs (Intel Xeon).", "HSE06 band edges of a bulk crystal in our DFT code (8 atoms): 12 s on 16 vCPUs (AMD EPYC).", "r²SCAN+rVV10 relaxation of a slab in our DFT code, 5 runs (64 to 144 atoms): 36 to 518 s each on 16 vCPUs (AMD EPYC).", "r²SCAN+rVV10 single point of a slab in our DFT code, 5 runs (64 to 144 atoms): 59 to 764 s each on 16 vCPUs (AMD EPYC, Intel Xeon)."]}